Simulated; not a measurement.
{"series": "Local modes of C_B–Mg_B in bulk hexagonal BN, by charge", "what_changes": "the charge", "about": "These values are gathered from the members' own records, and the series may have further members that aren't given here. A pair of members is compared in the methods that have both. The methods disagree on it if two put it in opposite orders, each by more than any stated margin, and it's otherwise too close to tell if one is within that margin. Signs are counted likewise. A percentage is null where the mean size is within the margin. Agreement between methods doesn't show that they're right.", "quantities": [{"quantity": "the harmonic wavenumber of the highest local vibrational mode of the defect's light atoms and their neighbours, in cm⁻¹", "methods_and_checks": ["Plane-wave PAW DFT in VASP, by finite displacements, in cells of 64 to 224 sites. Each method relaxes the defect itself, on one fixed lattice. A mode counts as local only outside the host's phonon bands, so a defect with none may still vibrate faster than one whose mode lies in a gap between them. Another method's value is for the mode that is highest in r²SCAN, though it may not be that method's own highest. It's r²SCAN's value times their ratio, which may be from a smaller cell or fewer k-points. A small v is a vacancy. For modes of heavier atoms, r²SCAN passed a check against 45 measured lines in semiconductors, with none in an oxide. It found no mode for one. Its harmonic values of the rest were 2.0% off on average and 9% at worst, and its changes between defects in one host were 8% off, with the right sign in 269 of the 270 that were over 3%. HSE06 was about 2% off, and PBEsol and RPBE 3 to 4% too low."], "members": [{"member": "0", "note": "In r²SCAN it lies 3% above the host's phonon bands, but so near them that the longest longitudinal optical waves, which the cell lacks, may reach it. The light atom with the largest share is C (43%), which is nearest to N at 1.30 Å and N at 1.39 Å.", "r²SCAN": 1595.0, "HSE06": 1622.0, "PBEsol": 1584.0, "RPBE": 1583.0}, {"member": "+1", "note": "In r²SCAN it lies 3% above the host's phonon bands, but so near them that the longest longitudinal optical waves, which the cell lacks, may reach it. The light atom with the largest share is C (47%), which is nearest to N at 1.31 Å and N at 1.38 Å.", "r²SCAN": 1582.0, "HSE06": 1606.0, "PBEsol": 1571.0, "RPBE": 1569.0}], "agreement": {"margin": 10.0, "all methods": {"on_each_member's_sign": {"agree": 2, "disagree": 0}, "on_each_pair's_order": {"agree": 1, "disagree": 0}}, "HSE06 against r²SCAN": {"on_each_member's_sign": {"agree": 2, "disagree": 0}, "on_each_pair's_order": {"agree": 1, "disagree": 0}, "mean_difference": 25.5, "mean_absolute_difference_as_percent_of_the_mean_size": 1.6, "mean_absolute_difference_in_changes_between_members_as_percent_of_their_mean_size": 23.1}, "PBEsol against r²SCAN": {"on_each_member's_sign": {"agree": 2, "disagree": 0}, "on_each_pair's_order": {"agree": 1, "disagree": 0}, "mean_difference": -11.0, "mean_absolute_difference_as_percent_of_the_mean_size": 0.7, "mean_absolute_difference_in_changes_between_members_as_percent_of_their_mean_size": 0.0}, "RPBE against r²SCAN": {"on_each_member's_sign": {"agree": 2, "disagree": 0}, "on_each_pair's_order": {"agree": 1, "disagree": 0}, "mean_difference": -12.5, "mean_absolute_difference_as_percent_of_the_mean_size": 0.8, "mean_absolute_difference_in_changes_between_members_as_percent_of_their_mean_size": 7.7}}}]}